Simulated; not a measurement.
{"formula": "AgW6Te6", "space_group": "C2/m", "property": "plasma frequency and Fermi velocity", "method": {"name": "r²SCAN+rVV10", "program": "The DFT code and BoltzTraP2 26.3.1", "known_error": "In our tests on 28 metals, its plasma frequencies missed the measured ones by 13% in the median and were mostly too high, most of all in the magnets Fe and FeSn, at 1.7 and 2.6 times the measured."}, "notes": ["BoltzTraP2 interpolated the bands from 463 irreducible k-points. The sums over the Fermi surface are at 300 K, without spin–orbit coupling. The plasma frequency is Drude's, unscreened. All electrons are taken to have one mean free path λ, which isn't calculated. Correlations that make electrons heavier are left out."], "structure": {"cell": {"a": 17.842, "b": 4.547, "c": 9.358, "beta": 119.54}, "sites": [["Ag", "2a", 0, 0, 0], ["W", "4i", 0.1534, 0, 0.3793], ["W", "4i", 0.284, 0, 0.6852], ["W", "4i", 0.3137, 0, 0.4342], ["Te", "4i", 0.1149, 0, 0.6409], ["Te", "4i", 0.1809, 0, 0.0986], ["Te", "4i", 0.4611, 0, 0.7501]], "relaxed_in": "r²SCAN+rVV10", "starting_structure": "a guess, made by putting other elements into another crystal's structure, and relaxing or resizing it with learned potentials"}, "values": {"plasma_frequency_eV": 1.37, "rms_fermi_velocity_1e5_m_per_s": 2.65, "resistivity_times_mean_free_path_1e-16_ohm_m2": 77.7, "lowest_plasma_frequency_eV": 0.7, "highest_plasma_frequency_eV": 1.75, "resistivity_times_mean_free_path_along_best_axis_1e-16_ohm_m2": 57.3, "resistivity_times_mean_free_path_along_worst_axis_1e-16_ohm_m2": 222}, "ground_state": {"method": "r²SCAN+rVV10", "program": "dft", "energy_above_hull_meV_per_atom": 43, "magnetic_order": "none"}, "notes_on_the_results": {"notes": ["The plasma frequency is 1.75 eV along b, 1.44 at 12° from a and 0.70 at 12° from the normal to the ab plane, with a root mean square of 1.37. On their own k-mesh, these sums have 0.26 states per eV and atom at the Fermi level.", "The resistivity times λ is 57.3 × 10⁻¹⁶ Ω m² along b, 60.0 at 8° from a and 222 at 8° from the normal to the ab plane, with a harmonic mean of 77.7.", "The remaining notes are on the crystal's structure and ground state.", "Spin–orbit coupling takes the ground state's density of states at the Fermi level from 0.24 to 0.30 per eV per atom."]}, "run_times": {"this_property": ["r²SCAN+rVV10 single point with band energies, 5 runs (13 atoms, 135 k-points): from 19 s (bands at 64 k-points) to 47 s (bands at 320 k-points) on 16 vCPUs, summing to 2.7 min.", "BoltzTraP2, band interpolation and Boltzmann transport, 3 runs (13 atoms, 4 bands): from 3 s (64 irreducible k-points) to 4 s (463 irreducible k-points) on 4 vCPUs (AMD EPYC), summing to 10 s.", "Together these used 43 vCPU-minutes."]}}